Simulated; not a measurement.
{"series": "Wet etching by ClO⁻, as an oxidant, with 3 further water molecules: MH–H with two M′H₃ groups", "what_changes": "the elements M and M′", "about": "These values are gathered from the members' own records, and the series may have further members that aren't given here. A pair of members is compared in the methods that have both. The methods disagree on it if two put it in opposite orders, each by more than any stated margin, and it's otherwise too close to tell if one is within that margin. Signs are counted likewise. A percentage is null where the mean size is within the margin. Agreement between methods doesn't show that they're right.", "quantities": [{"quantity": "the free-energy barrier at 25 °C, in kJ/mol, as the largest rise from the separate reactants, their complex or an intermediate", "methods_and_checks": ["Each cluster is a free molecule, whose name gives the bond that breaks after a dash, or as atoms 1 and 2 of its SMILES, and one step's rate isn't a film's etch rate. The functionals' values are def2-TZVPD single points by PySCF 2.15.1, in SMD water unless another continuum is named, on B3LYP-D4's structures, which a learned potential proposed, and with B3LYP-D4's vibrations. Any CCSD(T) is Psi4 1.11's DLPNO, with MP2's correction to the basis limit and ωB97M-V's solvation. The separate reactants are the cluster alone, and the etchant with its waters, each at 1 mol/L but for water, which is pure. Every method's barrier is along the path whose top is the lowest found by ωB97M-V, though it may start from a minimum beside that path, and every method's highest free energy is on that same path, which needn't be the lowest by the other methods. These calculations missed their check against measurements. ωB97M-V's barriers are 13 kJ/mol (17%) off on average for molecules in water, and order 49 of 53 clearly different pairs rightly, but its differences are about as far off as the measured ones are large. Against films' etch rates it's 27 kJ/mol (30%) off for Si, Ge and their compounds, and 44 (54%) too low for metals' oxides. It orders only 24 of 35 clear pairs of films rightly, and wrongly makes nitride faster than silica in dilute HF, and Ge slower than Si in H₂O₂.", "The products' complex is the lowest oxidised form that was found, which may lie further steps beyond the last saddle.", "The search sought only the transfer of the oxidant's O, and not of its Cl, which may be much faster."], "members": [{"member": "SiH(SiH₃)₂–H", "note": "Oxidation in several steps.", "ωB97M-V": 99.3, "PBE0-D3(BJ)": 79.1, "r²SCAN-D4": 51.4, "LC-ωPBE-D3(BJ)": 126.2, "CCSD(T)": 92.9, "ωB97M-V in C-PCM": 93.4}, {"member": "SiH(GeH₃)₂–H", "note": "Oxidation in several steps.", "ωB97M-V": 100.4, "PBE0-D3(BJ)": 78.1, "r²SCAN-D4": 46.0, "LC-ωPBE-D3(BJ)": 129.0, "ωB97M-V in C-PCM": 90.4}, {"member": "GeH(SiH₃)₂–H", "note": "Oxidation in one step. Its record lists a doubt.", "ωB97M-V": 129.5, "PBE0-D3(BJ)": 102.0, "r²SCAN-D4": 75.2, "LC-ωPBE-D3(BJ)": 153.6, "ωB97M-V in C-PCM": 131.7}, {"member": "GeH(GeH₃)₂–H", "note": "Oxidation in one step. Its record lists a doubt.", "ωB97M-V": 128.7, "PBE0-D3(BJ)": 101.3, "r²SCAN-D4": 75.6, "LC-ωPBE-D3(BJ)": 152.3, "ωB97M-V in C-PCM": 136.4}], "agreement": {"margin": 4.0, "all methods": {"on_each_member's_sign": {"agree": 4, "disagree": 0}, "on_each_pair's_order": {"agree": 4, "disagree": 0, "too_close_to_tell": 2}}, "PBE0-D3(BJ) against ωB97M-V": {"on_each_member's_sign": {"agree": 4, "disagree": 0}, "on_each_pair's_order": {"agree": 4, "disagree": 0, "too_close_to_tell": 2}, "mean_difference": -24.4, "mean_absolute_difference_as_percent_of_the_mean_size": 21.3, "mean_absolute_difference_in_changes_between_members_as_percent_of_their_mean_size": 22.7}, "r²SCAN-D4 against ωB97M-V": {"on_each_member's_sign": {"agree": 4, "disagree": 0}, "on_each_pair's_order": {"agree": 4, "disagree": 0, "too_close_to_tell": 2}, "mean_difference": -52.4, "mean_absolute_difference_as_percent_of_the_mean_size": 45.8, "mean_absolute_difference_in_changes_between_members_as_percent_of_their_mean_size": 17.4}, "LC-ωPBE-D3(BJ) against ωB97M-V": {"on_each_member's_sign": {"agree": 4, "disagree": 0}, "on_each_pair's_order": {"agree": 4, "disagree": 0, "too_close_to_tell": 2}, "mean_difference": 25.8, "mean_absolute_difference_as_percent_of_the_mean_size": 22.5, "mean_absolute_difference_in_changes_between_members_as_percent_of_their_mean_size": 15.0}, "ωB97M-V in C-PCM against ωB97M-V": {"on_each_member's_sign": {"agree": 4, "disagree": 0}, "on_each_pair's_order": {"agree": 4, "disagree": 0, "too_close_to_tell": 2}, "mean_difference": -1.5, "mean_absolute_difference_as_percent_of_the_mean_size": 5.6, "mean_absolute_difference_in_changes_between_members_as_percent_of_their_mean_size": 51.5}}}, {"quantity": "the path's highest free energy above the separate reactants at 25 °C, in kJ/mol", "methods_and_checks": ["Each cluster is a free molecule, whose name gives the bond that breaks after a dash, or as atoms 1 and 2 of its SMILES, and one step's rate isn't a film's etch rate. The functionals' values are def2-TZVPD single points by PySCF 2.15.1, in SMD water unless another continuum is named, on B3LYP-D4's structures, which a learned potential proposed, and with B3LYP-D4's vibrations. Any CCSD(T) is Psi4 1.11's DLPNO, with MP2's correction to the basis limit and ωB97M-V's solvation. The separate reactants are the cluster alone, and the etchant with its waters, each at 1 mol/L but for water, which is pure. Every method's barrier is along the path whose top is the lowest found by ωB97M-V, though it may start from a minimum beside that path, and every method's highest free energy is on that same path, which needn't be the lowest by the other methods. These calculations missed their check against measurements. ωB97M-V's barriers are 13 kJ/mol (17%) off on average for molecules in water, and order 49 of 53 clearly different pairs rightly, but its differences are about as far off as the measured ones are large. Against films' etch rates it's 27 kJ/mol (30%) off for Si, Ge and their compounds, and 44 (54%) too low for metals' oxides. It orders only 24 of 35 clear pairs of films rightly, and wrongly makes nitride faster than silica in dilute HF, and Ge slower than Si in H₂O₂.", "The products' complex is the lowest oxidised form that was found, which may lie further steps beyond the last saddle.", "The search sought only the transfer of the oxidant's O, and not of its Cl, which may be much faster."], "members": [{"member": "SiH(SiH₃)₂–H", "ωB97M-V": 99.3, "PBE0-D3(BJ)": 79.1, "r²SCAN-D4": 51.4, "LC-ωPBE-D3(BJ)": 126.2, "CCSD(T)": 92.9, "ωB97M-V in C-PCM": 93.4}, {"member": "SiH(GeH₃)₂–H", "ωB97M-V": 100.4, "PBE0-D3(BJ)": 78.1, "r²SCAN-D4": 46.0, "LC-ωPBE-D3(BJ)": 129.0, "ωB97M-V in C-PCM": 90.4}, {"member": "GeH(SiH₃)₂–H", "ωB97M-V": 129.5, "PBE0-D3(BJ)": 102.0, "r²SCAN-D4": 75.2, "LC-ωPBE-D3(BJ)": 153.6, "ωB97M-V in C-PCM": 131.7}, {"member": "GeH(GeH₃)₂–H", "ωB97M-V": 128.7, "PBE0-D3(BJ)": 101.3, "r²SCAN-D4": 75.6, "LC-ωPBE-D3(BJ)": 152.3, "ωB97M-V in C-PCM": 136.4}], "agreement": {"margin": 4.0, "all methods": {"on_each_member's_sign": {"agree": 4, "disagree": 0}, "on_each_pair's_order": {"agree": 4, "disagree": 0, "too_close_to_tell": 2}}, "PBE0-D3(BJ) against ωB97M-V": {"on_each_member's_sign": {"agree": 4, "disagree": 0}, "on_each_pair's_order": {"agree": 4, "disagree": 0, "too_close_to_tell": 2}, "mean_difference": -24.4, "mean_absolute_difference_as_percent_of_the_mean_size": 21.3, "mean_absolute_difference_in_changes_between_members_as_percent_of_their_mean_size": 22.7}, "r²SCAN-D4 against ωB97M-V": {"on_each_member's_sign": {"agree": 4, "disagree": 0}, "on_each_pair's_order": {"agree": 4, "disagree": 0, "too_close_to_tell": 2}, "mean_difference": -52.4, "mean_absolute_difference_as_percent_of_the_mean_size": 45.8, "mean_absolute_difference_in_changes_between_members_as_percent_of_their_mean_size": 17.4}, "LC-ωPBE-D3(BJ) against ωB97M-V": {"on_each_member's_sign": {"agree": 4, "disagree": 0}, "on_each_pair's_order": {"agree": 4, "disagree": 0, "too_close_to_tell": 2}, "mean_difference": 25.8, "mean_absolute_difference_as_percent_of_the_mean_size": 22.5, "mean_absolute_difference_in_changes_between_members_as_percent_of_their_mean_size": 15.0}, "ωB97M-V in C-PCM against ωB97M-V": {"on_each_member's_sign": {"agree": 4, "disagree": 0}, "on_each_pair's_order": {"agree": 4, "disagree": 0, "too_close_to_tell": 2}, "mean_difference": -1.5, "mean_absolute_difference_as_percent_of_the_mean_size": 5.6, "mean_absolute_difference_in_changes_between_members_as_percent_of_their_mean_size": 51.5}}}]}